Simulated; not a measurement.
{"formula": "ScCo6Si4", "space_group": "P-6m2", "property": "plasma frequency and Fermi velocity", "method": {"name": "r²SCAN", "program": "The DFT code and BoltzTraP2 26.3.1", "known_error": "In our tests on 28 metals, its plasma frequencies missed the measured ones by 13% in the median and were mostly too high, most of all in the magnets Fe and FeSn, at 1.7 and 2.6 times the measured."}, "notes": ["BoltzTraP2 interpolated the bands from 130 irreducible k-points. The sums over the Fermi surface are at 300 K, without spin–orbit coupling, averaged over magnetic domains. The plasma frequency is Drude's, unscreened. All electrons are taken to have one mean free path λ, which isn't calculated. Correlations that make electrons heavier are left out.", "These are the figures of the magnetic order that is given, and can change much with that order.", "The remaining notes are on the crystal's structure and ground state.", "r²SCAN can give a metal moments that are too large, or that the real one lacks, and can choose the wrong order."], "values": {"plasma_frequency_eV": 2.15, "rms_fermi_velocity_1e5_m_per_s": 2.16, "resistivity_times_mean_free_path_1e-16_ohm_m2": 24.9, "lowest_plasma_frequency_eV": 2.04, "highest_plasma_frequency_eV": 2.35, "resistivity_times_mean_free_path_along_best_axis_1e-16_ohm_m2": 22.6, "resistivity_times_mean_free_path_along_worst_axis_1e-16_ohm_m2": 26.2, "spin_polarisation_of_current_percent": 17}, "structure": {"cell": {"a": 6.505, "c": 3.519}, "sites": [["Sc", "1a", 0, 0, 0], ["Co", "3j", 0.5345, 0.4655, 0], ["Co", "3k", 0.2036, 0.7964, 0.5], ["Si", "1c", "1/3", "2/3", 0], ["Si", "3k", 0.8034, 0.1966, 0.5]], "relaxed_in": "r²SCAN", "starting_structure": "a guess, made by putting other elements into another crystal's structure, and relaxing or resizing it with learned potentials"}, "ground_state": {"method": "r²SCAN", "program": "dft", "energy_above_hull_meV_per_atom": 0, "magnetic_order": "ferrimagnetic"}, "notes_on_the_results": {"notes": ["The plasma frequency is 2.04 eV in the ab plane and 2.35 along c, with a root mean square of 2.15.", "The resistivity times λ is 26.2 × 10⁻¹⁶ Ω m² in the ab plane and 22.6 along c, with a harmonic mean of 24.9.", "The mean plasma frequency is 1.65 eV for the majority spin and 1.38 eV for the minority spin, which add in squares. In these sums the two spins have 0.22 and 0.22 states per eV and atom, with root-mean-square velocities of 2.34 and 1.96 × 10⁵ m/s. With one relaxation time, the current's spin polarisation is 17%, in favour of the majority spin."]}, "run_times": {"this_property": ["r²SCAN single point with band energies, 3 runs (22 atoms, 512 k-points, spin-polarised): from 91 s (bands at 58 k-points) to 3.3 min (bands at 320 k-points) on 16 vCPUs (AMD EPYC), summing to 6.7 min.", "BoltzTraP2, band interpolation and Boltzmann transport, 2 runs (22 atoms, 18 bands): 6 s (58 irreducible k-points) and 7 s (130 irreducible k-points) on 4 vCPUs (AMD EPYC).", "Together these used 1.8 vCPU-hours."]}}